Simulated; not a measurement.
{"series": "S in place of Rh at the dislocations of Rh", "what_changes": "the dislocation", "about": "These values are gathered from the members' own records, and the series may have further members that aren't given here. A pair of members is compared in the methods that have both. The methods disagree on it if two put it in opposite orders, each by more than any stated margin, and it's otherwise too close to tell if one is within that margin. Signs are counted likewise. A percentage is null where the mean size is within the margin. Agreement between methods doesn't show that they're right.", "quantities": [{"quantity": "the binding energy at the best place found, in eV (positive for attraction)", "methods_and_checks": ["Plane-wave PAW DFT, on periodic arrays of dislocations 1 to 4 nm apart. PBEsol relaxed the structures, or RPBE those of Fe, Co and Ni, and the other methods are single points. This kind of calculation narrowly missed its check against measurements. r²SCAN gave 9 of 13 bindings within a factor of 1.5 (median error 18%), while H in Al, N in Fe, O in Ta and Ag in Al were 36 to 70% too weak. Differences between like cases had 13 of 16 signs right, but a median error of 53%, where 50% was allowed. That covers only the hosts Al, Fe, Ni, Cu, Ag, Ta and W."], "members": [{"member": "1/2⟨110⟩ edge dislocation", "PBEsol": 1.0}, {"member": "1/2⟨110⟩ 60° dislocation"}]}]}